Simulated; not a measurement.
{"series": "Competing phases: perovskite CaTiO₃ with 4 K for Ca and 4 M for Ti in 8 formula units, with its cations in a quasi-random order, stress-free", "what_changes": "M", "about": "These values are gathered from the members' own records, and the series may have further members that aren't given here. A pair of members is compared in the methods that have both. The methods disagree on it if two put it in opposite orders, each by more than any stated margin, and it's otherwise too close to tell if one is within that margin. Signs are counted likewise. A percentage is null where the mean size is within the margin. Agreement between methods doesn't show that they're right.", "quantities": [{"quantity": "its energy over the compounds into which it could split, in meV per formula unit", "methods_and_checks": ["DFT in VASP at 0 K, in small ordered cells, from structures that the learned potential PET-MAD proposed. Each functional has its own relaxations, but for HSE06, which is on the r²SCAN+rVV10 structures. For such cells it has no check against measurements. A doped cell is one arrangement in one shape of cell, either of which can decide the sign of a change."], "members": [{"member": "Nb", "note": "As the cell repeats, its added K and Nb atoms form an endless network of sites under 4 Å apart. ", "r²SCAN+rVV10": 177.6, "PBEsol": 167.4, "LDA": 177.6, "HSE06": 172.9}, {"member": "Ta", "note": "As the cell repeats, its added K and Ta atoms form an endless network of sites under 4 Å apart. ", "r²SCAN+rVV10": 174.2, "PBEsol": 171.9, "LDA": 188.9, "HSE06": 164.5}], "agreement": {"margin": 1.5, "all methods": {"on_each_member's_sign": {"agree": 2, "disagree": 0}, "on_each_pair's_order": {"agree": 0, "disagree": 1}}, "PBEsol against r²SCAN+rVV10": {"on_each_member's_sign": {"agree": 2, "disagree": 0}, "on_each_pair's_order": {"agree": 0, "disagree": 1}, "mean_difference": -6.25, "mean_absolute_difference_as_percent_of_the_mean_size": 3.6, "mean_absolute_difference_in_changes_between_members_as_percent_of_their_mean_size": 232.4}, "LDA against r²SCAN+rVV10": {"on_each_member's_sign": {"agree": 2, "disagree": 0}, "on_each_pair's_order": {"agree": 0, "disagree": 1}, "mean_difference": 7.35, "mean_absolute_difference_as_percent_of_the_mean_size": 4.2, "mean_absolute_difference_in_changes_between_members_as_percent_of_their_mean_size": 432.4}, "HSE06 against r²SCAN+rVV10": {"on_each_member's_sign": {"agree": 2, "disagree": 0}, "on_each_pair's_order": {"agree": 1, "disagree": 0}, "mean_difference": -7.2, "mean_absolute_difference_as_percent_of_the_mean_size": 4.1, "mean_absolute_difference_in_changes_between_members_as_percent_of_their_mean_size": 147.1}}}]}